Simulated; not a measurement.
{"formula": "VO(AsO4)", "space_group": "Cc", "property": "effective masses", "method": {"name": "r²SCAN without spin–orbit coupling or phonons, as the bare bands' conductivity masses, averaged over each edge's carriers at 300 K", "program": "The DFT code and BoltzTraP2 26.3.1"}, "notes": ["A carrier's mass is the harmonic mean over directions.", "The distance to the next band is the least at one k-point, among the states within 0.1 eV of the edge.", "Coordinates of k are in the reciprocal axes of the conventional cell.", "The remaining notes are on the crystal's structure and ground state.", "In our tests on thirteen oxides of pentavalent V, the gap in r²SCAN was from 13% narrower than the measured one to 30% wider, and more often wider."], "caution": "Some of these results are doubtful; see the notes after them.", "structure": {"cell": {"a": 7.491, "b": 7.059, "c": 7.4, "beta": 116.59}, "sites": [["V", "4a", 0, 0.2318, 0], ["As", "4a", 0.2071, 0.3694, 0.708], ["O", "4a", 0.0412, 0.4932, 0.0185], ["O", "4a", 0.0826, 0.2264, 0.7922], ["O", "4a", 0.1914, 0.1666, 0.1931], ["O", "4a", 0.3158, 0.2264, 0.6053], ["O", "4a", 0.3799, 0.4949, 0.9005]], "relaxed_in": "r²SCAN", "starting_structure": "a guess, made by putting other elements into another crystal's structure, and relaxing or resizing it with learned potentials"}, "values": {"electron_mass_mₑ": 3.4, "electron_masses_by_direction_mₑ": {"along b": 2.2, "along a": 4.1, "normal to the ab plane": 6.0}, "electron_density_of_states_mass_mₑ": 3.5, "effective_density_of_conduction_states_at_300_K_per_cm3": 1.6e+20, "conduction_bottom_at": "Γ", "distance_to_the_next_conduction_band_eV": 0.12, "hole_mass_mₑ": 3.4, "hole_masses_by_direction_mₑ": {"at 6° from a": 2.6, "along b": 3.9, "at 6° from the normal to the ab plane": 4.1}, "hole_density_of_states_mass_mₑ": 6.3, "effective_density_of_valence_states_at_300_K_per_cm3": 4e+20, "valence_top_at": "zone-boundary point k = (0.5, 0.5, −0.5)", "distance_to_the_next_valence_band_eV": 0.14}, "ground_state": {"method": "r²SCAN", "program": "dft", "energy_above_hull_meV_per_atom": 0, "magnetic_order": "none"}, "notes_on_the_results": {"on_the_method": {"known_error": "We have no test on bands as narrow as its electrons' and holes', whose masses depend strongly on the functional, and whose real carriers often hop as small polarons."}}, "run_times": {"this_property": ["r²SCAN single point with band energies, 5 runs (14 atoms, 63 k-points): from 9 s (bands at 88 k-points) to 22 s (bands at 320 k-points) on 16 vCPUs (AMD EPYC), summing to 85 s.", "BoltzTraP2, band interpolation and Boltzmann transport (14 atoms, 6 bands, 504 irreducible k-points): 11 s on 4 vCPUs (AMD EPYC).", "Together these used 23 vCPU-minutes."]}}